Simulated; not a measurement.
{"reaction": "Ru(C2H5)Cp(CO)2 + CH3OH → Ru(CH3O)Cp(CO)2 + C2H6", "what": "Protolysis in the gas: the CH3O of CH3OH takes the place of C2H5 on Ru, and that leaves with its H.", "abbreviations": {"Cp": "cyclopentadienyl, C5H5"}, "about": "One reaction of two uncharged molecules in the gas. The first is a precursor for atomic layer or chemical vapour deposition, a fragment of one or the product of its earlier exchanges, and the other a co-reactant, etchant, by-product or radical that it may meet. Such reactions run where doses overlap, and are only analogues of those on a surface. The reaction was listed by rule, so the same pair may react faster in another way, and its molecules may never have been made. Each is taken as a monomer, though some, such as BH3 and many of Al's, dimerise. Formulas show which atoms are joined, and no multiple bonds.", "method": {"program": "PySCF 2.15.1, in Gaussian basis sets with density fitting. Elements beyond Kr have scalar-relativistic core potentials, and lighter ones no relativity.", "search": "The learned potential OrbMol-v2 searched each molecule's shapes, conformers and spins. It sought the path from random guesses with the bonds half made, and by drawing the free molecules together, and followed each saddle down on both sides. Isomers of one complex are taken to interconvert freely.", "structures": "The lowest few forms of each molecule and the lowest path's saddles were relaxed in ωB97X-D3(BJ), in def2-TZVP with def2-SVP on C and H. So were that path's intermediates, and the reactants' complex and the deepest one where the potential binds them by over 34 kJ/mol, in one whole spin. That functional also gave the harmonic vibrations (by finite differences), the dipoles, the Mayer bond orders and the Hirshfeld charges, whose free atoms are spherical, spin-restricted Hartree–Fock ones.", "energies": "Single points on those structures in def2-TZVPD, with no counterpoise correction. ωB97M-V is the main method, and each molecule has the spin that is lowest in it. Open shells are unrestricted, and so is a singlet saddle, pair's complex or molecule with a partly filled d shell, where ωB97X-D3(BJ) finds that lower. Those states were tested for stability only in that functional, from which the others start. The d⁰ molecules of Cr, Ru and Os were tested too, unless a doubt says otherwise, but are taken as open shells only where all four functionals prefer that by 8 kJ/mol or more, since exact exchange favours it. Other singlet molecules are restricted and untested. r²SCAN has no exact exchange, and usually puts barriers too low. Spin–orbit coupling is left out, but for the levels of free O, OH and halogen atoms, which are from separate first-order PBE0 runs in our DFT code.", "thermal_terms": "Ideal gases at 1 bar, of rigid rotors with unscaled harmonic vibrations, each in one conformer. The entropy of modes under about 100 cm⁻¹ is damped by Grimme's formula. All the methods share these terms.", "rates": "Transition-state theory from the free reactants over each saddle, with Eckart's tunnelling. That is in series with their meeting, as hard spheres 5 Å across, and with the products' parting, by detailed balance with such a meeting (or for a single product, with its falling apart at kT/h). They're forward rates, in the limit of high pressure, with any complex in a steady state. An error of 10 kJ/mol changes one eightfold at 300 °C. The shared entropies' error can be tenfold too, and isn't in the spread."}, "known_errors": ["Against measurements on small molecules, ωB97M-V missed three of our five marks. Its reaction enthalpies are off by 7 kJ/mol on average (8%) in 27 cases with no transition metal, which passed, and by 20 (24%) in 14 with one, which missed. Its 16 rates of abstraction are off threefold on average, which passed. Its 12 other rates are off twentyfold, and their changes between like cases by 106%, which missed. The worst are its only two of transition metals: Ti(NMe2)4 with NH3 is ten million times too slow, for no known reason, and Fe(CO)4 with H2, which changes spin, 20,000 times too fast. Its 20 activation energies are off by 7 kJ/mol (42%), which missed. In that order CCSD(T), which lacks that Ti case, is off by 6%, 16%, elevenfold, eightfold and 21%. Four more cases have no calculated rate. Nearly all the rates are of silanes and germanes, and none is of Mo, W, Ru, Rh or Ir, nor of an exchange between centres, a silylation, an addition to an oxo or a transfer of O.", "In 47 random cases with a rate, most of them small, a separate search from other random starts gave one over ten times higher in 1 (2%), by 300,000 times, and over ten times lower in 2.", "DFT refines only the potential's lowest saddle for a stage, unless that fails. "], "molecules": {"Ru(C2H5)Cp(CO)2": {"spin": "singlet", "reacting_bonds": ["Ru–C 2.13 Å, order 0.91"], "charges_e": ["Ru +0.33"], "dipole_D": 2.94, "symmetry_number": 1}, "CH3OH": {"spin": "singlet", "reacting_bonds": ["H–O 0.96 Å, order 0.98"], "dipole_D": 1.78, "symmetry_number": 1}, "Ru(CH3O)Cp(CO)2": {"spin": "singlet", "reacting_bonds": ["Ru–O 2.02 Å, order 0.77"], "charges_e": ["Ru +0.39"], "dipole_D": 3.66, "symmetry_number": 1}, "C2H6": {"spin": "singlet", "reacting_bonds": ["H–C 1.10 Å, order 0.98"], "dipole_D": 0.0, "symmetry_number": 6}}, "reaction_enthalpy_at_298_K_kJ_mol": {"ωB97M-V": 10.5, "PW6B95-D3(BJ)": 6.2, "PBE0-D3(BJ)": 13.9, "r²SCAN-D4": -1.4, "range": "15.3 kJ/mol, of values near zero", "signs": "too near zero to tell"}, "of_which_zero_point_kJ_mol": -2.7, "reaction_entropy_at_298_K_J_mol_K": -15.3, "ωB97M-V_reaction_free_energy_at_1_bar_kJ_mol": {"100 °C": 16.3, "200 °C": 18.0, "300 °C": 19.8, "400 °C": 21.7}, "paths": [{"whole_spin": "singlet", "tries": 248, "path": "The lowest that one search found. A lower one may exist.", "another_search": "Those tries were in two searches, and the other's path is 4.9 powers of ten slower at 300 °C in ωB97M-V.", "stages": [{"saddle_between": "the reactants' complex and an intermediate in which the incoming O or N is bound to a CO's carbon, by descents on the potential, whose saddle is like this one", "imaginary_mode_cm-1": "1384i", "enthalpy_over_the_free_reactants_at_298_K_kJ_mol": {"ωB97M-V": 151.3, "PW6B95-D3(BJ)": 157.4, "PBE0-D3(BJ)": 143.0, "r²SCAN-D4": 143.2, "range": "14.4 kJ/mol, 10% of their mean size", "signs": "agree"}, "of_which_zero_point_kJ_mol": -8.4, "entropy_at_298_K_J_mol_K": -177.9, "parting": ["Ru–C 2.28 Å, order 0.62", "H–O 1.21 Å, order 0.45"], "forming": ["Ru–O 2.79 Å, order 0.00", "H–C 1.44 Å, order 0.38"], "other_bonds_between_the_two": ["C–O 1.60 Å, order 0.51"], "charge_on_the_first_reactants_atoms_e": -0.12, "structure_Å": "Ru 0.00 0.00 0.00; C 2.11 0.13 -0.86; H 2.03 -0.92 -1.20; H 2.43 0.63 -1.80; C 3.21 0.29 0.19; H 3.24 1.31 0.60; H 3.05 -0.38 1.05; H 4.21 0.07 -0.21; C 0.62 -1.85 1.16; H 1.59 -2.32 1.04; C 0.30 -0.79 2.06; H 0.97 -0.35 2.80; C -1.08 -0.45 1.86; H -1.63 0.32 2.39; C -1.59 -1.29 0.83; H -2.61 -1.28 0.45; C -0.53 -2.17 0.40; H -0.61 -2.95 -0.36; C -0.79 0.28 -1.66; O -1.32 0.41 -2.67; C 0.00 1.95 0.36; O -0.38 2.78 1.12; C 1.70 3.70 -0.61; H 1.71 4.27 -1.55; H 1.21 4.29 0.18; H 2.73 3.46 -0.31; O 0.95 2.50 -0.80; H 1.39 1.38 -0.89"}, {"imaginary_mode_cm-1": "66i", "enthalpy_over_the_free_reactants_at_298_K_kJ_mol": {"ωB97M-V": 67.4, "PW6B95-D3(BJ)": 64.5, "PBE0-D3(BJ)": 66.3, "r²SCAN-D4": 69.5, "range": "5.0 kJ/mol, 7% of their mean size", "signs": "agree"}, "of_which_zero_point_kJ_mol": 1.8, "entropy_at_298_K_J_mol_K": -141.3, "parting": ["Ru–C 3.58 Å, order 0.03", "H–O 2.83 Å, order 0.00"], "forming": ["Ru–O 2.45 Å, order 0.06", "H–C 1.10 Å, order 0.97"], "other_bonds_between_the_two": ["C–O 1.41 Å, order 0.76"], "charge_on_the_first_reactants_atoms_e": -0.03, "structure_Å": "Ru 0.00 0.00 0.00; C -2.87 -2.07 0.56; H -3.35 -2.63 1.38; H -1.78 -2.09 0.74; C -3.21 -2.66 -0.80; H -4.30 -2.63 -0.99; H -2.71 -2.11 -1.61; H -2.90 -3.72 -0.87; C -0.01 1.37 1.74; H -0.71 2.19 1.88; C 1.22 1.42 1.02; H 1.63 2.29 0.50; C 1.82 0.12 1.09; H 2.79 -0.16 0.67; C 0.99 -0.72 1.92; H 1.18 -1.76 2.19; C -0.15 0.04 2.26; H -1.01 -0.33 2.81; C -0.76 1.20 -1.38; O -0.67 2.26 -1.92; C 0.69 -1.13 -1.33; O 1.19 -1.82 -2.10; C -3.14 1.07 -1.82; H -3.04 1.53 -2.81; H -3.93 0.30 -1.83; H -3.39 1.85 -1.09; O -1.93 0.41 -1.46; H -3.19 -1.02 0.63"}], "lowest_complexes_found": [{"what": "an intermediate in which the incoming O or N is bound to a CO's carbon", "enthalpy_over_the_free_reactants_at_298_K_kJ_mol": {"ωB97M-V": 39.0, "PW6B95-D3(BJ)": 42.6, "PBE0-D3(BJ)": 41.0, "r²SCAN-D4": 47.3, "range": "8.3 kJ/mol, 20% of their mean size", "signs": "agree"}, "entropy_at_298_K_J_mol_K": -161.4, "parting": ["Ru–C 2.59 Å, order 0.23", "H–O 2.35 Å, order 0.00"], "forming": ["Ru–O 2.89 Å, order 0.00", "H–C 1.13 Å, order 0.80"], "other_bonds_between_the_two": ["Ru–H 1.89 Å, order 0.16", "C–O 1.38 Å, order 0.91"], "charge_on_the_first_reactants_atoms_e": 0.02}]}], "rates": {"°C": [100, 200, 300, 400], "log10_rate_constant_cm3_per_molecule_and_s": {"ωB97M-V": [-36.3, -31.9, -29.0, -26.9], "PW6B95-D3(BJ)": [-37.1, -32.6, -29.6, -27.4], "PBE0-D3(BJ)": [-35.1, -31.0, -28.3, -26.3], "r²SCAN-D4": [-35.1, -31.0, -28.3, -26.3], "range": [2.0, 1.6, 1.3, 1.1]}, "ωB97M-V_log10_chance_per_collision": [-26.9, -22.6, -19.7, -17.7], "ωB97M-V_limited_at_300_°C_by": "a saddle", "ωB97M-V_tunnelling_factor_at_the_highest_saddle": [4.8, 2.4, 1.8, 1.5]}, "doubts": ["Some of these results are doubtful; see the notes after them."], "notes_on_the_results": {"doubts": ["On the potential the singlet saddle's descent towards the products stops in a strained form, about 42 kJ/mol over them. The way between the two wasn't sought, so the barrier may be higher."]}, "run_times": ["search over shapes, conformers and spins, with the learned potential OrbMol-v2, 4 runs (6 to 22 atoms): 12 to 219 s each on 4 vCPUs (AMD EPYC).", "ωB97X-D3(BJ) relaxations and vibrations, and single points in four functionals, in PySCF, 2 runs (20 to 22 atoms): 3,692 to 4,046 s each on 8 vCPUs (AMD EPYC).", "ωB97X-D3(BJ) relaxations and vibrations, and single points in four functionals, in PySCF, 2 runs (6 to 8 atoms): 31 to 34 s each on 4 vCPUs (AMD EPYC).", "search for a reaction's path, with the learned potential OrbMol-v2, 3 runs (28 atoms): 813 to 2,174 s each on 16 vCPUs (AMD EPYC, Intel Xeon).", "ωB97X-D3(BJ) saddle search and vibrations, and single points in four functionals, in PySCF, 3 runs (28 atoms): 2,799 to 5,658 s each on 16 vCPUs (AMD EPYC).", "ωB97X-D3(BJ) relaxation of a complex, its vibrations, and single points in four functionals, in PySCF (28 atoms): 3,581 s on 16 vCPUs (AMD EPYC)."]}